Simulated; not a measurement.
{"formula": "FrOs2O6", "space_group": "Fd-3m", "property": "altermagnetism and spin splitting", "method": {"name": "r²SCAN", "program": "dft", "known_error": "Its classing of a given order agreed with a second analysis for all 137 antiferromagnets in our tests, so it is as sure as the calculated order and structure."}, "notes": ["These values belong to the calculated collinear order, which may well not be the real one, and another order would have others.", "The values leave out spin–orbit coupling.", "The remaining notes are on the crystal's structure and ground state.", "Rough estimates, from structures that learned potentials relaxed, put some other structures of this formula higher, and DFT didn't calculate them.", "Nearly all the compounds of Fr from which the hull is built are copies of like elements' compounds, so a missing competing phase is likelier than usual.", "Without a U, r²SCAN can turn an insulating oxide or halide with moments into a metal.", "The magnetic orders were compared without spin–orbit coupling, which is strong on Os, and can change which is lowest.", "r²SCAN can give a metal moments that are too large, or that the real one lacks, and can choose the wrong order."], "caution": "Some of these results are doubtful; see the notes after them.", "structure": {"origin_choice": 2, "cell": {"a": 10.179}, "sites": [["Fr", "8a", 0.125, 0.125, 0.125], ["Os", "16d", 0.5, 0.5, 0.5], ["O", "48f", 0.4363, 0.125, 0.125]], "relaxed_in": "r²SCAN", "starting_structure": "a guess, made by putting other elements into another crystal's structure, with its cell estimated from like compounds, by learned potentials and a fit to DFT's volumes"}, "values": {"is_altermagnet": false, "largest_spin_moment_within_a_sphere_μB": 0.65, "best_other_order_less_best_altermagnet_meV_per_magnetic_atom": -0.2}, "ground_state": {"method": "r²SCAN", "program": "dft", "energy_above_hull_meV_per_atom": 0, "magnetic_order": "antiferromagnetic"}, "notes_on_the_results": {"notes": ["In the calculated order, spins are opposed in 2/3 of the Os–Os pairs at 3.60 Å. The real crystal's pattern can be another.", "It isn't an altermagnet, since a translation takes one spin's atoms to the other's, which makes the two spins' bands the same at every k-point. Of the orders that were searched, the best altermagnet lies within 4 meV per Os of it, which is too close to rank. That compares the best order of each sort on the structure and k-points of the search's rougher runs, and so leaves out what each gains by relaxing. The two oppose about the same shares of the near pairs of spins, so a list of orders by those shares may show them as one.", "The remaining notes are on the crystal's structure and ground state.", "In its magnetic order, a distortion shifts atoms by up to 0.07 Å, which is averaged out in the structure that is given.", "Spin–orbit coupling takes the ground state's density of states at the Fermi level from 0.27 to 0.34 per eV per atom."]}}